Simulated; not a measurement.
{"title": "Diffusion of I through Mo, as an interstitial", "series": ["I in elemental metals, between the sites", "Light impurities in Mo, between the sites"], "method": "Plane-wave PAW DFT in VASP 6.6.1, in a neutral periodic cell of the ideal crystal, of fixed size, with no spin–orbit coupling. The supercells have no spin, though PBEsol tested the guest's main structures for a moment. The learned potentials PET-OMat-S 1.0 and PET-MAD-S 1.6 proposed structures and shaped the optimiser's steps, and give none of the values. r²SCAN relaxed them with quicker settings: a coarse 2×2×2 k-mesh, a smearing of 0.2 eV, a cutoff of 400 eV, and softer PAW datasets, some with fewer semicore shells. Those also gave the guest's force constants, by central differences with the host held still. Its final energies are single points at 500 eV, with the recommended or harder datasets, on a 5×5×5 mesh in the coarse mesh's density (Harris's energy), extrapolated from a smearing of 0.1 eV to none. For those each structure was given any symmetry that it had within 0.1 Å, and stretched to those datasets' lattice, which was relaxed at 800 eV. r²SCAN+rVV10, PBEsol and RPBE gave single points at those structures on the coarse mesh, stretched to each one's own lattice (for r²SCAN+rVV10 only to first order, by the pressure), and take r²SCAN's correction for the mesh and its force constants. Each relaxed its own gases and elements.", "search": "Between them the potentials found 13 forms and tried 99 paths. r²SCAN's runs on those that could matter numbered 29 for single points, 1 for relaxations and 5 for searches for saddles. Each new saddle that converged was followed down to its ends. Twenty random cases were searched again, harder and from another seed but with the same potentials. They gave no path that was over 0.02 eV (1%) lower. The guest may push out a host atom that stays near, but the crystal has no other defect. In a real film, grain boundaries are often much faster than the lattice.", "definitions": "A migration barrier is the highest saddle of the lowest path found on which the guest can travel without end in those directions, over its lowest form. Directions are on the conventional cell's three axes. The diffusivity is a lone interstitial's, from harmonic transition-state theory for each hop found, summed over the crystal's network of them. It counts only the guest's own vibrations, and leaves out the host's, tunnelling, recrossing, expansion, melting and changes of phase. The theory fails where a barrier is under a few kT, and an error of 0.1 eV is 0.75 decades at 400 °C. The activation energy and D₀ are those of the tangent to ln D against 1/kT. The permeability is the interstitials' steady flux times a film's thickness, with 1 bar of each named gas on one side and no guest on the other. It assumes a dilute solution, surfaces in equilibrium with the gases, and that no compound of the guest forms, so under a reactive gas it's only a coefficient, to be scaled down to the guest's real activity. A relaxation volume is the defect's swelling of the crystal at a fixed shape: the rise in the cell's pressure times its volume, over the bulk modulus for an even scaling of the perfect crystal. A free crystal's can differ much where the crystal is anisotropic or its atoms shift under pressure, and a small one even in sign. The strain energy is roughly what the even swelling would release, and hasn't been taken off.", "known_errors": "We found no sound measurement for this sort of guest and host, so these values are unchecked. In tests, a still finer mesh moved barriers by up to 0.04 eV (3%) in eight cases, harder datasets at 600 eV by up to 0.01 eV (1%) in six, and a self-consistent density by as much in five. The fine mesh's own correction can be 0.2 eV (about 10%), so the path that the coarse one chose may not be quite the lowest. The cell's size wasn't tested. Relaxation volumes come from the coarse mesh, and were up to 12% off for five interstitials, and probably about 20% for copper's vacancy, though one doubtful test gave 50%. A hop that seemed to lie well under the highest had only one single point, which can miss its top.", "doubts": ["Some of these results are doubtful; see the notes after them."], "host": {"name": "Mo", "structure": "body-centred cubic", "space_group": "Im-3m (229)", "r²SCAN lattice constants, Å": [3.156, 3.156, 3.156], "r²SCAN bulk modulus, under a uniform stretch with no relaxation, GPa": 270, "supercell": "108 sites, about 13 Å or more from their images"}, "traps": "In r²SCAN, a vacancy binds this guest by 10.53 eV. With vacancies in equilibrium, r²SCAN has only about 10^-55 of the guests as interstitials at 400 °C. So a measured diffusivity would be that much lower, unless the guest moves faster with vacancies, which wasn't calculated. Such traps lower the effective diffusivity, but not the steady permeation by interstitials.", "values": {"migration barrier in all three dimensions, eV": {"static": {"r²SCAN": 0.55, "r²SCAN+rVV10": 0.56, "PBEsol": 0.58, "RPBE": 0.53}, "with zero-point energies": {"r²SCAN": 0.53, "r²SCAN+rVV10": 0.55, "PBEsol": 0.57, "RPBE": 0.52}}, "agreement": "r²SCAN, r²SCAN+rVV10, PBEsol and RPBE put the lowest static barrier from 0.53 to 0.58 eV, a spread of 9% of r²SCAN's value.", "diffusivity": {"log₁₀ D, with D in m²/s": {"100 °C": {"r²SCAN": -15.3, "r²SCAN+rVV10": -15.5, "PBEsol": -15.8, "RPBE": -15.1}, "400 °C": {"r²SCAN": -12.1, "r²SCAN+rVV10": -12.1, "PBEsol": -12.3, "RPBE": -11.9}, "800 °C": {"r²SCAN": -10.5, "r²SCAN+rVV10": -10.6, "PBEsol": -10.7, "RPBE": -10.4}}, "activation energy at 400 °C, eV": {"r²SCAN": 0.55, "r²SCAN+rVV10": 0.56, "PBEsol": 0.58, "RPBE": 0.53}, "log₁₀ D₀ at 400 °C, with D₀ in m²/s": {"r²SCAN": -8.0, "r²SCAN+rVV10": -8.0, "PBEsol": -8.0, "RPBE": -8.0}}, "log₁₀ of the permeability, in atoms m⁻¹ s⁻¹": {"under I₂": {"100 °C": {"r²SCAN": -140.0, "r²SCAN+rVV10": -139.0, "PBEsol": -130.8, "RPBE": -134.9}, "400 °C": {"r²SCAN": -70.2, "r²SCAN+rVV10": -69.7, "PBEsol": -65.1, "RPBE": -67.4}, "800 °C": {"r²SCAN": -37.8, "r²SCAN+rVV10": -37.5, "PBEsol": -34.6, "RPBE": -36.0}}, "under HI and H₂": {"100 °C": {"r²SCAN": -141.7, "r²SCAN+rVV10": -140.5, "PBEsol": -132.6, "RPBE": -136.1}, "400 °C": {"r²SCAN": -71.4, "r²SCAN+rVV10": -70.7, "PBEsol": -66.3, "RPBE": -68.3}, "800 °C": {"r²SCAN": -38.7, "r²SCAN+rVV10": -38.3, "PBEsol": -35.5, "RPBE": -36.7}}}}, "the lowest form, in r²SCAN": {"form": "The guest lies 1.11 Å from the nearest site, which is one of Mo. Site with no atom of its own within 0.7 Å: Mo (1.1 Å from the guest). An atom of Mo (2.4 Å from the guest) lies off the sites, or shares one.", "guest's nearest atoms' distances, Å": {"Mo": [2.35, 2.42, 2.42, 2.64, 2.64, 2.97, 2.97, 2.97, 2.97]}, "guest's Bader charge, e": -0.6, "guest's Bader volume, Å³": 18.6, "quanta of the guest's vibrations, meV": [19, 30, 36], "relaxation volume, Å³": 31.3, "strain energy of the fixed cell, eV": 0.49, "atoms around the guest (x y z from it, Å)": "Mo -1.66 0.00 -1.66; Mo 0.95 -2.02 0.95; Mo 0.95 2.02 0.95; Mo -0.77 0.00 2.53; Mo 2.53 0.00 -0.77; Mo -2.36 1.61 0.78; Mo -2.36 -1.61 0.78; Mo 0.78 1.61 -2.36; Mo 0.78 -1.61 -2.36; Mo 2.40 0.00 2.40; Mo -0.81 -3.24 -0.81; Mo -0.81 3.24 -0.81"}, "the highest saddle for travel in all three dimensions, in r²SCAN": {"on a hop in which": "the guest moves 1.12 Å", "form": "The guest lies 1.62 Å from the nearest site, which is one of Mo. Sites with no atom of their own within 0.7 Å: Mo (1.6 Å from the guest), Mo (1.6 Å from the guest). An atom of Mo (2.4 Å from the guest) lies off the sites, or shares one. An atom of Mo (2.4 Å from the guest) lies off the sites, or shares one.", "guest's nearest atoms' distances, Å": {"Mo": [2.37, 2.37, 2.43, 2.43, 2.78, 2.78, 2.96, 2.96]}, "guest's Bader charge, e": -0.53, "guest's Bader volume, Å³": 18.4, "quanta of the guest's vibrations across the path, meV": [25, 32], "relaxation volume, Å³": 32.3, "strain energy of the fixed cell, eV": 0.52, "atoms around the guest (x y z from it, Å)": "Mo -2.07 -0.23 -1.15; Mo 0.23 2.07 1.15; Mo 0.25 -2.22 0.95; Mo 2.22 -0.25 -0.95; Mo -1.43 -0.17 2.38; Mo 0.17 1.43 -2.38; Mo 1.78 -0.17 2.36; Mo 0.17 -1.78 -2.36; Mo -3.02 1.46 0.81; Mo -1.46 3.02 -0.81"}, "path": {"about": "These hops can be repeated without end, with any steps between forms that differ by under 0.35 Å, which are taken to have no barrier and aren't listed. Energies here are r²SCAN's with the quicker settings, which can be 0.1 eV or more off, over form A, which is the lowest. A form with no energy wasn't fully relaxed in DFT, and its shape may be a learned potential's.", "forms": {"A": {"energy, eV": 0.0, "form": "The guest lies 1.11 Å from the nearest site, which is one of Mo. Site with no atom of its own within 0.7 Å: Mo (1.1 Å from the guest). An atom of Mo (2.4 Å from the guest) lies off the sites, or shares one.", "guest's nearest atoms' distances, Å": {"Mo": [2.35, 2.42, 2.42, 2.64, 2.64, 2.97, 2.97, 2.97, 2.97]}}}, "hops": [{"from": "A", "to": "A", "in which": "the guest moves 1.12 Å", "top, eV": 0.48}]}, "notes_on_the_results": {"doubts": ["The fixed cell holds 0.49 eV of strain with the lowest interstitial, and in a larger one its energy would probably be lower by half of that or more.", "The fixed cell holds 0.52 eV of strain with the highest saddle, and in a larger one its energy would probably be lower by half of that or more."]}, "run_times": ["a perfect crystal, relaxed in r²SCAN in VASP, 3 runs (1 atoms): 62 to 124 s each on 32 vCPUs (AMD EPYC).", "a perfect crystal, relaxed in PBEsol in VASP, 2 runs (1 atoms): 40 to 48 s each on 32 vCPUs (AMD EPYC).", "a perfect crystal, relaxed in RPBE in VASP, 2 runs (1 atoms): 36 to 49 s each on 32 vCPUs (AMD EPYC).", "a perfect crystal, relaxed in r²SCAN+rVV10 in VASP, 2 runs (1 atoms): 50 to 160 s each on 32 vCPUs (AMD EPYC).", "a reference gas, relaxed in r²SCAN in VASP, with its vibrations, 3 runs (2 atoms): 191 to 381 s each on 16 vCPUs (AMD EPYC, Intel Xeon).", "a reference gas, relaxed in PBEsol in VASP, with its vibrations, 3 runs (2 atoms): 65 to 195 s each on 16 vCPUs (AMD EPYC).", "a reference gas, relaxed in RPBE in VASP, with its vibrations, 3 runs (2 atoms): 65 to 102 s each on 16 vCPUs (AMD EPYC).", "a reference gas, relaxed in r²SCAN+rVV10 in VASP, with its vibrations, 3 runs (2 atoms): 435 to 550 s each on 16 vCPUs (AMD EPYC, Intel Xeon).", "single points in r²SCAN and r²SCAN+rVV10 in VASP, with Bader charges by critic2, and r²SCAN's levels on the fine mesh, 4 runs (108 to 109 atoms): 5,588 to 11,817 s each on 32 vCPUs (AMD EPYC, Intel Xeon).", "a PBEsol single point in VASP, on the coarse mesh, 4 runs (108 to 109 atoms): 1,063 to 1,793 s each on 16 vCPUs (AMD EPYC, Intel Xeon).", "a RPBE single point in VASP, on the coarse mesh, 4 runs (108 to 109 atoms): 1,159 to 1,629 s each on 16 vCPUs (AMD EPYC, Intel Xeon).", "a search for forms and paths with the learned potential PET-OMat-S 1.0, which only proposes structures (109 atoms): 755 s on 8 vCPUs (AMD EPYC).", "a search for forms and paths with the learned potential PET-MAD-S 1.6, which only proposes structures (109 atoms): 830 s on 8 vCPUs (AMD EPYC).", "the choice of the next runs, with any further paths from the learned potential PET-OMat-S 1.0, 5 runs: 3 to 78 s each on 4 vCPUs (AMD EPYC, Intel Xeon).", "a r²SCAN single point in VASP, to screen a proposed structure, 29 runs (109 atoms): 867 to 2,151 s each on 16 vCPUs (AMD EPYC, Intel Xeon).", "a r²SCAN relaxation in VASP, with the guest's force constants (109 atoms): 5,342 s on 32 vCPUs (AMD EPYC).", "a r²SCAN search for a saddle in VASP, with the guest's force constants and a descent to its ends, 3 runs (109 atoms): 4,215 to 15,229 s each on 32 vCPUs (AMD EPYC).", "a r²SCAN search for a saddle in VASP, from an elastic band, with the guest's force constants and a descent to its ends, 2 runs (109 atoms): 11,179 to 28,093 s each on 32 vCPUs (AMD EPYC).", "PBEsol single points in VASP, with and without spin, 2 runs (109 atoms): 3,700 to 4,829 s each on 16 vCPUs (Intel Xeon)."]}